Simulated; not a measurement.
{"formula": "Ti3CTe3", "space_group": "P2_1/m", "property": "plasma frequency and Fermi velocity", "method": {"name": "r²SCAN", "program": "The DFT code and BoltzTraP2 26.3.1", "known_error": "In our tests on 28 metals, its plasma frequencies missed the measured ones by 13% in the median and were mostly too high, most of all in the magnets Fe and FeSn, at 1.7 and 2.6 times the measured."}, "notes": ["BoltzTraP2 interpolated the bands from 1370 irreducible k-points. The sums over the Fermi surface are at 300 K, without spin–orbit coupling. The plasma frequency is Drude's, unscreened. All electrons are taken to have one mean free path λ, which isn't calculated. Correlations that make electrons heavier are left out."], "caution": "Some of these results are doubtful; see the notes after them.", "structure": {"cell": {"a": 7.725, "b": 3.451, "c": 11.161, "beta": 92.56}, "sites": [["Ti", "2e", 0.0843, 0.25, 0.4099], ["Ti", "2e", 0.1115, 0.25, 0.7908], ["Ti", "2e", 0.716, 0.25, 0.3895], ["C", "2e", 0.1102, 0.25, 0.6041], ["Te", "2e", 0.1366, 0.25, 0.1489], ["Te", "2e", 0.6234, 0.25, 0.6165], ["Te", "2e", 0.6273, 0.25, 0.1454]], "relaxed_in": "r²SCAN", "starting_structure": "a guess, made by putting other elements into a known structure and scaling its cell"}, "values": {"plasma_frequency_eV": 2.12, "rms_fermi_velocity_1e5_m_per_s": 3.2, "resistivity_times_mean_free_path_1e-16_ohm_m2": 38.6, "lowest_plasma_frequency_eV": 0.43, "highest_plasma_frequency_eV": 3.54, "resistivity_times_mean_free_path_along_best_axis_1e-16_ohm_m2": 14.6, "resistivity_times_mean_free_path_along_worst_axis_1e-16_ohm_m2": 554}, "ground_state": {"method": "r²SCAN", "program": "dft", "energy_above_hull_meV_per_atom": 87, "magnetic_order": "none"}, "notes_on_the_results": {"notes": ["The plasma frequency is 3.54 eV along b, 0.90 at 2° from the normal to the bc plane and 0.43 at 2° from c, with a root mean square of 2.12. On their own k-mesh, these sums have 0.36 states per eV and atom at the Fermi level.", "The resistivity times λ is 14.6 × 10⁻¹⁶ Ω m² along b, 134 normal to the bc plane and 554 along c, with a harmonic mean of 38.6.", "Its free electrons move almost only along one direction. Such a metal often opens a gap by a Peierls distortion, which needs a larger cell or less symmetry than the relaxation allows.", "The remaining notes are on the crystal's structure and ground state.", "The crystal's relaxation moved far from the starting structure."]}, "run_times": {"this_property": ["r²SCAN single point with band energies, 8 runs (14 atoms, 144 k-points): from 11 s (bands at 80 k-points) to 50 s (bands at 685 k-points) on 16 vCPUs, summing to 3.3 min.", "BoltzTraP2, band interpolation and Boltzmann transport, 4 runs (14 atoms, 8 bands): from 2 s (80 irreducible k-points) to 9 s (1,370 irreducible k-points) on 4 vCPUs (AMD EPYC), summing to 16 s.", "Together these used 54 vCPU-minutes."]}}